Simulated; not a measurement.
{"film": "amorphous InGaZnO₄ of low density (5.24 g/cm³)", "defect": "one F in place of an O", "series": "F atoms in place of O in amorphous InGaZnO₄ of low density (5.24 g/cm³), from site to site", "method": "Plane-wave PAW DFT in our DFT code, at the one k-point (¼, ¼, ¼) and at the film's own fixed lattice. r²SCAN found the structures, with the middle of a smooth cutoff at 330 eV in the searches and then at 540 eV. HSE06, DD-PBE0 and HISS are single points at those structures, at 510 eV. DD-PBE0 has 1/ε∞ = 0.307 of exact exchange, by the film's calculated ε∞, and HISS is a double range-separated hybrid. An even number of electrons was relaxed without spin, and then tested for a lower magnetic state in r²SCAN, but not in the hybrids. \"HSE06, relaxed\" is no single point, but has each structure converged again in HSE06. At each charge DFT relaxed starting structures about the site. Where a first round of those gave a form of the wanted sort, with an even number of electrons, a learned potential proposed more. The lowest form of that sort was taken, which needn't be the lowest in the cell. Where hops were searched, it then settled, step by step, into any lower minimum that it reaches with its charge kept, either over less than 0.2 eV or, if that minimum is no hop away, by a way no higher than its lowest hop. The film wasn't annealed about it. At +1 it's the ion F⁻ at the chosen O's site, or within 2.5 Å of it. At −1, r²SCAN searched for a form that traps two further electrons on metals, of which one lies within 4.2 Å of that site or of the ion. Where there is none, or the level (+1/−1) lies over the conduction edge, it's a shallow donor as far as this search shows, and any such trap is at most metastable. Its starts had the ion at or beside its site, so that form and level are for an ion that has had no time to diffuse away. Parting into a neutral vacancy and a distant ion is often lower, and is estimated apart, where both were calculated. That adds the vacancy's formation energy to that of the added ion that is its cell's lowest in r²SCAN, with no interaction or barrier. Charge 0 wasn't searched, since all three traps of one electron that we tested gave it to the band in a larger cell. A hop moves the defect by over 1.5 Å, or changes which anions are bonded to each other. It keeps its charge all the way, and in r²SCAN has a barrier back of at least 0.15 eV. Ways on which the charge leaves for a band weren't aimed at, and don't count. A move of under 2.5 Å counts only if the ion both loses a metal and gains one. Changing places with an O was hardly searched. A hop may only cross the void that it's in, and leaving that can take several times as much, so the lowest doesn't show how mobile it is. Its hops were aimed at places between the film's atoms. Most leave its own site vacant, though an O may move in. Those by way of a second vacancy, which may be far lower, weren't searched. A hop's barrier is r²SCAN's highest saddle over the start, with no zero-point energy or correction for images. Where it has several, those within 0.1 eV of that one were tested too, and some lower ones, as where its prefactor is large. Its rate adds the waiting time over any of them that lengthens the wait by a quarter or more in some method. An untested one may still be the slowest. A rate is along that one way, and counts no time in any minimum but the start. A hop's end may fall further. A single hop may be undone, so these aren't the activation energies of diffusion. Climbing-image nudged elastic bands (NEBs) ran towards the likeliest neighbouring minima. A saddle was sought at each hump, and any that converged was relaxed down both sides, until saddles, or NEBs with no hump, joined the two ends, or a few rounds had run. The lowest hops found are given, with each sort of end in turn. Rates are from harmonic transition-state theory with quantum modes and no thermal expansion, times Skodje and Truhlar's tunnelling factor for a parabolic barrier. A prefactor is one saddle's rate divided by exp(−barrier/kT), so it includes the zero-point energy, which the barrier leaves out. Every method's rate has r²SCAN's prefactor, in which any other mode within 15 cm⁻¹ of zero counts as 15. The modes are the whole cell's, at the lower cutoff. Structures and charges are r²SCAN's. A way that was still unjoined after a few rounds of NEBs was dropped, unless those put it under every joined hop, in which case more were run. In, Ga and Zn count as bonded to O, F or N within 2.65, 2.35 and 2.5 Å, and to Cl within 0.35 more. Two anions are bonded within 2.1 Å, or 2.3 with Cl. A metal's count of O leaves out an added O₂. Its bond to O is broken or made if it passes that length by 0.15 Å on both sides.", "film's_making": "The film is modelled by 8 cubic, periodic and stoichiometric cells of 168 atoms, with no surface and no hydrogen of their own. A learned potential cooled each from a melt, at 10 K/ps from 1,900 to 700 K, in a swollen box that it then released, which left it less dense, with wider voids. r²SCAN relaxed the cells to zero pressure, though a cube keeps a shear stress of about 1 GPa, and aged them: it put a vacancy (neutral, and +2) or a proton at each O, or a hydride beside each metal atom, relaxed, undid that and relaxed again, and kept any form that was over 0.04 eV lower with no O–O or metal–metal bond. A wider search can still find lower ones. A sputtered or ALD film isn't made so, and its structure may differ.", "known_errors": "At 14 sites of seven such defects in two compositions, r²SCAN's search was repeated with about twice the starts and paths. Two, of F and Cl in an O's place, found lower starts and hadn't ended. Of the others' 14 lowest barriers, eight stayed within 0.05 eV, and six fell, by 3 to 23%, so a lower hop is often missed. Converged again in cells four times as large, in r²SCAN at the lower cutoff, 13 barriers moved by 0.06 eV (root mean square; 4% of their mean), and one of them by about 20%. Another, which moves 26 atoms, didn't converge there. At the same structures, 94 r²SCAN barriers, none of them O₂'s, differed in VASP by 0.05 eV (root mean square; 4% of their mean), and the oxide ion's by 9%. Against the RPA at the same structures, 131 barriers of F, Cl, N₂ and the oxide ion differed by 8% in r²SCAN, 4% in HSE06, 5% in DD-PBE0 and 14% in HISS (root mean squares, over their mean of 1.3 eV). These defects' prefactors weren't tested, and nor was the harmonic approximation.", "lab_check": "We know of no measured barrier or rate that is surely this defect's, so these values are unchecked.", "cell": {"atoms": "In24 Ga24 Zn24 O96", "side_Å": 13.49, "film's_density_g/cm³": 5.24}, "site": "cell 6, site 94 (In2Ga), an O that was chosen at random, apart from its cell's others", "charges": [{"charge": "+1", "start": {"it_is": "a fluoride ion", "its_anions": [{"atom": "F", "its_metals_(and_how_many_O_each_has)": "In at 2.17 Å (5 O), In at 2.28 Å (4 O), In at 2.37 Å (5 O)", "Bader_charge_e": -0.82}]}, "search": "36 relaxations at neighbouring places, 24 NEBs and 26 saddles, some of which may be the same", "hops": [{"hop": "F moves to another place", "its_move_Å": 2.61, "its_metals": {"kept": "In2", "lost": "In", "gained": "Ga"}, "from_its_site_at_the_start_and_the_end_Å": [1.3, 2.3], "an_O_ends_within_1_Å_of_where_it_was": false, "saddles_on_the_way": 2, "film's_change": {"furthest_move": "F by 2.61 Å", "move_over_0.5_Å": "1 F, 11 O, 1 In, 2 Ga and 2 Zn", "bonds_broken": "2 In–O, 2 Ga–O and 4 Zn–O", "bonds_made": "2 In–O, 1 Ga–O and 4 Zn–O"}, "saddle": {"its_unstable_mode_moves_most": "O", "its_anions": [{"atom": "F", "its_metals_(and_how_many_O_each_has)": "In at 2.18 Å (4 O), In at 2.18 Å (4 O), In at 2.31 Å (4 O)", "Bader_charge_e": -0.81}], "moving_O's_metals": "Ga at 1.80 Å (5 O), In at 2.07 Å (4 O)", "atoms_within_3.5_Å_of_the_moving_O_xyz": "O 0.00 0.00 0.00; Ga 1.68 0.19 0.63; In -0.91 -1.81 0.44; O -2.00 -1.04 -1.20; F 0.65 -2.30 -1.01; Zn -2.12 0.98 -1.33; O 1.55 2.21 0.47; In -0.30 -0.96 -2.62; O 1.28 0.43 2.49; Zn -0.57 1.14 2.67; Ga -0.09 3.04 0.25; O -1.03 2.60 -1.26; O 2.41 -1.62 1.15; O -0.83 -1.99 2.51; O -1.12 2.62 1.70; O 3.30 0.48 -0.48; O 1.69 -0.20 -3.04", "imaginary_wavenumber_cm⁻¹": 96}, "end": {"it_is": "a fluoride ion", "its_anions": [{"atom": "F", "its_metals_(and_how_many_O_each_has)": "In at 2.12 Å (4 O), Ga at 2.19 Å (4 O), In at 2.26 Å (4 O)", "Bader_charge_e": -0.8}]}, "end_over_the_start_eV": {"r²SCAN": 0.04, "HSE06": -0.13, "DD-PBE0": -0.15, "HISS": -0.27, "HSE06, relaxed": -0.12}, "barrier_eV": {"r²SCAN": 0.72, "HSE06": 0.67, "DD-PBE0": 0.68, "HISS": 0.64, "HSE06, relaxed": 0.67}, "barrier's_range_across_methods": {"eV": 0.08, "percent_of_their_mean": 12}, "zero-point_change_eV": 0.01, "rates": {"100 °C": {"prefactor_THz": 32.0, "log10_of_the_rate_per_second": {"r²SCAN": 3.8, "HSE06": 4.4, "DD-PBE0": 4.3, "HISS": 4.9, "HSE06, relaxed": 4.5}, "range_in_decades": 1.1}, "250 °C": {"prefactor_THz": 36.0, "log10_of_the_rate_per_second": {"r²SCAN": 6.6, "HSE06": 7.1, "DD-PBE0": 7.0, "HISS": 7.4, "HSE06, relaxed": 7.1}, "range_in_decades": 0.8}, "400 °C": {"prefactor_THz": 38.0, "log10_of_the_rate_per_second": {"r²SCAN": 8.2, "HSE06": 8.5, "DD-PBE0": 8.5, "HISS": 8.8, "HSE06, relaxed": 8.6}, "range_in_decades": 0.6}}, "notes": ["Much of the cell rearranges on the way, so its barrier and prefactor may depend strongly on the cell's size."]}], "barriers_of_the_other_hops_that_were_found,_in_r²SCAN_at_the_lower_cutoff_eV": [1.03, 1.08, 1.4, 1.59, 1.6, 2.81], "notes": ["While its hops were searched, it settled 0.10 eV under the first search's lowest form, in r²SCAN, and they start from there.", "r²SCAN's search also met a minimum 0.47 eV under the start, with the defect 4.1 Å away and 10 of the atoms moved by over 0.5 Å."]}], "note_on_the_runs": "A run of rough relaxations has up to four, with the time of all and the steps of the longest.", "run_times": ["rough r²SCAN relaxations of a search, in our DFT code, 10 runs (168 atoms): 355 to 976 s each on 4 vCPUs (AMD EPYC, Intel Xeon).", "rough r²SCAN bands, with their saddles and descents, in our DFT code, 24 runs (168 atoms): 185 to 14,460 s each on 4 vCPUs (AMD EPYC, Intel Xeon).", "r²SCAN saddle search and single point, in our DFT code (168 atoms): 626 s on 8 vCPUs (Intel Xeon).", "single points in HSE06, DD-PBE0, HISS, with the search for lower states, in our DFT code, 2 runs (168 atoms): 48 to 82 s each on one H100.", "HSE06 saddle search and single point, in our DFT code (168 atoms): 33 s on one H100.", "r²SCAN relaxation and single point, in our DFT code (168 atoms): 241 s on 8 vCPUs (AMD EPYC).", "HSE06 relaxation and single point, in our DFT code (168 atoms): 33 s on one H100.", "the whole cell's rough r²SCAN force constants, by finite differences, in our DFT code, 2 runs (168 atoms): 239 to 245 s each on one H100."]}